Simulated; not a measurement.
{"formula": "La2Ge5", "space_group": "Cmmm", "property": "Bader charges", "method": {"name": "r²SCAN, with Bader's analysis of the density", "program": "our DFT code", "known_error": "In our tests on over 100 crystals, our DFT code's and VASP's mean charges of an element differed by 0.01 e in the median, and by about 0.3 e at most, in perchlorates, where our DFT code's match a calculation with all the electrons."}, "notes": ["Sites are numbered by element in the order of the structure's list, and are given only where an element's atoms differ by 0.05 e or more.", "A Bader charge is not an oxidation state: in a salt it's usually smaller, and in an alloy it also counts how the atoms share the space.", "Our own script averages the atoms' charges, and gives any maximum of the density on a bond between two like atoms of a non-metal or metalloid to those atoms.", "Electrons between the atoms, as in an electride, count as an atom's unless the density has a maximum there."], "values": {"mean_charges_e": {"La": 1.46, "Ge": -0.58}, "charges_of_unlike_sites_e": {"Ge1": -0.72, "Ge2": -0.65, "Ge3": -0.38, "Ge4": -0.56, "Ge5": -0.92, "Ge6": -0.37}, "mean_basin_volumes_Å3": {"La": 22.7, "Ge": 24.1}}, "structure": {"cell": {"a": 4.065, "b": 38.289, "c": 4.261}, "sites": [["La", "4i", 0, 0.2987, 0], ["La", "4i", 0, 0.4376, 0], ["Ge", "2a", 0, 0, 0], ["Ge", "2c", 0.5, 0, 0.5], ["Ge", "4i", 0, 0.1357, 0], ["Ge", "4j", 0, 0.0942, 0.5], ["Ge", "4j", 0, 0.2302, 0.5], ["Ge", "4j", 0, 0.3622, 0.5]], "relaxed_in": "r²SCAN", "starting_structure": "a guess, made by putting other elements into another crystal's structure, and relaxing or resizing it with learned potentials"}, "ground_state": {"method": "r²SCAN", "program": "our DFT code", "energy_above_hull_meV_per_atom": 93, "magnetic_order": "none"}, "run_times": {"this_property": ["Our DFT code, r²SCAN single point with Bader charges (14 atoms, 480 k-points): 25 s on 16 vCPUs (AMD EPYC)."]}}